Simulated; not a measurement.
{"material": "P6₃22 BaAl₂O₄(0001) on P6₃mc AlN(10-10)", "family": "junctions of semiconductors and insulators", "design": {"substrate": "AlN", "film": "BaAl2O4", "fit": 1}, "method": "One abrupt interface between two stoichiometric slabs in vacuum, at 0 K, with the film strained to the substrate. Indices are on the axes of each space group's standard setting. Each crystal was relaxed beforehand in r²SCAN+rVV10 in VASP. The learned potential PET-MAD ranked its faces and endings, and with D3 chose the arrangement, and but for magnetic metals and some other magnets set the film's thinning and inner displacements and each slab's far face, which DFT holds as they are. r²SCAN+rVV10 in our DFT code (PAW, 480 eV, dipole correction) relaxed up to 6 Å on each side of the interface, and the same atoms of each slab alone, for up to three pairs of endings. The values are those of the pair with the highest work of separation less the cost of its two cuts, which is the potential's less what the bare slabs gain in DFT. Band edges are those of the unstrained bulk crystals in HSE06, plus any spin–orbit shift from r²SCAN in VASP, lined up by the atoms' potentials in each slab's middle, and followed to the interface along any field there.", "check_against_measurements": {"summary": "The valence offsets were compared with published measurements on 103 pairs, whatever face was measured, and the conduction offsets on 40, many of them derived from measured gaps. They were 0.91 and 0.93 eV off (root mean square). Half of the valence offsets were within 0.38 eV, but 19 missed by over 1 eV, and the worst by 3.9 eV. Sorted afterwards, those with a face that is said to be made neutral by a partly filled plane, or with a warning of a field, did no better than predicting no change, and those with a gap of over 6 eV were about 1.2 eV off. The work and the dipole are unchecked. About a fifth of the library was added after this comparison: most of its magnets, ordered alloys and semimetals, every crystal of over 24 atoms, and those with Pr, Nd or a noble gas.", "properties": {"valence offset": {"bar": "missed, with a mean error in a change of 0.92 eV, against a bar of 0.35 and 1.76 for predicting no change", "least_change_taken_as_resolved": "0.95 eV"}, "conduction offset": {"bar": "missed, with a mean error in a change of 0.70 eV, against a bar of 0.35 and 1.42 for predicting no change", "least_change_taken_as_resolved": "0.95 eV"}}}, "warnings": ["Nothing tests how far the two crystals would react in time, or whether this interface could be grown. Other faces, endings or oxygen contents can give very different values."], "substrate": {"formula": "AlN", "space_group": "P6_3mc", "lattice_lengths_A": [3.102, 3.102, 4.972], "face": "(10-10)", "cells_in_the_ending": 1, "outer_planes_before_relaxing": "AlN, AlN at 0.9 Å, AlN at 2.7 Å", "on_the_relaxed_bare_face": "each element's outermost atom lies at a depth of 0.0 Å for N and 0.2 Å for Al", "hse06_gap_eV": 5.64, "r2scan_rvv10_gap_without_spin_orbit_coupling_eV": 4.88, "spin_orbit_coupling_included": false, "bare_ionisation_energy_eV": 6.85, "bare_electron_affinity_eV": 1.21}, "film": {"formula": "BaAl2O4", "space_group": "P6_322", "lattice_lengths_A": [5.183, 5.183, 8.867], "face": "(0001)", "cells_in_the_ending": 1, "outer_planes_before_relaxing": "Al, O₃ at 0.5 Å, Al at 1.0 Å, BaO at 2.7 Å", "on_the_relaxed_bare_face": "each element's outermost atom lies at a depth of 0.0 Å for O, 0.1 Å for Al and 2.5 Å for Ba", "note": "The lattice lengths are the unstrained crystal's, and the bare levels the strained film's.", "hse06_gap_eV": 5.63, "r2scan_rvv10_gap_without_spin_orbit_coupling_eV": 4.43, "spin_orbit_coupling_included": true, "bare_ionisation_energy_eV": 7.33, "bare_electron_affinity_eV": 1.7}, "fit": "2 cells of BaAl₂O₄(0001) on 3 of AlN(10-10), with [11-20] along [0001], in 46.3 Å² and 154 atoms; the film is strained by +3.6% and −4.1% in the plane and +0.2% along its normal", "values": {"valence_offset_eV": -1.08, "conduction_offset_eV": -1.09, "work_of_separation_J_per_m2": 2.81, "shortest_distance_across_A": 1.79, "interface_dipole_eV": -0.61, "alignment": "staggered (type II), with the lower conduction edge in BaAl₂O₄ and the higher valence edge in AlN"}, "standard_errors": {}, "definitions": {"valence_offset_eV": "The film's valence edge less the substrate's.", "conduction_offset_eV": "The film's conduction edge less the substrate's.", "work_of_separation_J_per_m2": "The energy to part the interface into two relaxed slabs, with the film still strained.", "shortest_distance_across_A": "The shortest distance between an atom of the substrate and one of the film.", "interface_dipole_eV": "How far joining raises the film's levels against the substrate's, from where a common vacuum level puts them."}, "search": ["the learned potential PET-MAD, with D3's dispersion, relaxed 32 placings of 2 pairs of endings, and has a work of separation of 2.89 J/m² for this one", "AlN ends, before relaxing and in one cell of its face, in AlN, AlN at 0.9 Å, AlN at 2.7 Å", "BaAl₂O₄ ends, before relaxing and in one cell of its face, in Al, O₃ at 0.5 Å, Al at 1.0 Å, BaO at 2.7 Å", "BaAl₂O₄ is chiral, and the search may have laid it in either hand"], "other_endings": ["in the same DFT with BaAl₂O₄ ending in BaO, Al at 1.7 Å, O₃ at 2.2 Å, Al at 2.7 Å, which ranks 1.26 J/m² behind: valence offset −2.17 eV, conduction offset −2.18 eV, dipole −2.96 eV and work of separation 1.54 J/m², with a bare ionisation energy of 6.07 eV for BaAl₂O₄ and O–Al nearest across (its joined cell's furthest atom, of O, moved 0.97 Å)"], "bonding": "shortest distance across 1.79 Å (O–Al, the film's atom first); contacts within 1.17 times their covalent radii and 0.7 Å of both atoms' shortest: O–Al 6.5 per nm² at 1.79–1.84 Å, Al–N 2.2 per nm² at 1.88 Å, Al–Al 4.3 per nm² at 2.51–2.53 Å", "structure": {"cell_A": [[0.0, 4.972, 0.0], [-9.305, 0.0, 0.0], [0.0, 0.0, 53.76]], "symbols": "Al N Al N Al N Al N Al N Al N Al N Al N Al N Al N Al N Al N Al N Al N Al N Al N Al N Al N Al N Al N Al N Al N Al N Al N Al N Al N Al N Al N Al N Al N Al N Al N Al N Al N Al N Al N Al N Al N Al N Al N Al N Al N Ba O Al O O O Al Ba O Al O O O Al Ba O Al O O O Al Ba O Al O O O Al Ba O Al O O O Al Ba O Al O O O Al Ba O Al O O O Al Ba O Al O O O Al Ba O Al O O O Al Ba O Al O O O Al", "substrate_atoms": 84, "positions_from_the_learned_potential_A": [[-3.1, 4.84, 7.51], [-3.1, 3.09, 7.32], [-4.65, 2.5, 8.08], [-4.65, 0.6, 8.15], [-4.65, 4.95, 9.99], [-4.65, 3.06, 9.96], [-6.2, 2.49, 10.84], [-6.2, 0.59, 10.84], [-3.1, 4.96, 12.64], [-3.1, 3.07, 12.64], [-4.65, 2.48, 13.53], [-4.65, 0.58, 13.53], [-4.65, 4.96, 15.32], [-4.65, 3.07, 15.32], [-6.2, 2.48, 16.22], [-6.2, 0.58, 16.22], [-3.1, 4.96, 18.01], [-3.1, 3.07, 18.01], [-4.65, 2.48, 18.9], [-4.65, 0.58, 18.9], [-4.63, 4.97, 20.68], [-4.65, 3.07, 20.69], [-6.19, 2.49, 21.58], [-6.2, 0.6, 21.49], [-3.15, 4.96, 23.44], [-3.14, 3.06, 23.36], [-4.63, 2.34, 24.28], [-4.75, 0.5, 24.24], [-0.0, 4.84, 7.51], [-0.0, 3.09, 7.32], [-1.55, 2.5, 8.08], [-1.55, 0.6, 8.15], [-1.55, 4.95, 9.99], [-1.55, 3.06, 9.96], [-3.1, 2.49, 10.84], [-3.1, 0.59, 10.84], [-0.0, 4.96, 12.64], [-0.0, 3.07, 12.64], [-1.55, 2.48, 13.53], [-1.55, 0.58, 13.53], [-1.55, 4.96, 15.32], [-1.55, 3.07, 15.32], [-3.1, 2.48, 16.22], [-3.1, 0.58, 16.22], [-0.0, 4.96, 18.01], [-0.0, 3.07, 18.01], [-1.55, 2.48, 18.9], [-1.55, 0.58, 18.9], [-1.55, 4.96, 20.72], [-1.55, 3.06, 20.7], [-3.11, 2.47, 21.58], [-3.1, 0.57, 21.61], [-9.26, 4.94, 23.46], [-9.28, 3.04, 23.41], [-1.58, 2.53, 24.16], [-1.54, 0.62, 24.26], [-6.21, 4.84, 7.51], [-6.2, 3.09, 7.32], [-7.75, 2.5, 8.08], [-7.76, 0.6, 8.15], [-7.76, 4.95, 9.99], [-7.76, 3.06, 9.96], [-0.0, 2.49, 10.84], [-0.0, 0.59, 10.84], [-6.2, 4.96, 12.64], [-6.2, 3.07, 12.64], [-7.75, 2.48, 13.53], [-7.75, 0.58, 13.53], [-7.75, 4.96, 15.32], [-7.75, 3.07, 15.32], [-9.3, 2.48, 16.22], [-9.3, 0.58, 16.22], [-6.2, 4.96, 18.01], [-6.2, 3.07, 18.01], [-7.75, 2.48, 18.9], [-7.75, 0.58, 18.9], [-7.78, 4.97, 20.68], [-7.76, 3.07, 20.7], [-9.3, 2.46, 21.6], [-9.3, 0.57, 21.62], [-6.2, 0.02, 23.23], [-6.18, 3.07, 23.42], [-7.74, 2.34, 24.23], [-7.66, 0.48, 24.27], [-4.5, 1.22, 46.22], [-3.28, 3.58, 46.44], [-3.0, 3.69, 44.73], [-1.5, 2.9, 44.22], [-2.83, 0.41, 44.28], [-9.12, 0.54, 43.99], [-1.4, 1.24, 43.68], [-4.48, 1.21, 41.93], [-1.52, 1.23, 41.94], [-1.5, 1.19, 40.2], [-9.26, 1.89, 39.72], [-2.96, 2.01, 39.72], [-1.61, 4.49, 39.72], [-3.08, 3.68, 39.24], [-4.67, 1.2, 37.5], [-3.11, 3.69, 37.5], [-3.07, 3.7, 35.76], [-1.61, 2.89, 35.27], [-2.96, 0.4, 35.28], [-9.26, 0.52, 35.27], [-1.5, 1.22, 34.8], [-4.55, 1.21, 33.06], [-1.46, 1.2, 33.06], [-1.5, 1.19, 31.32], [-9.26, 1.89, 30.84], [-2.96, 2.01, 30.84], [-1.61, 4.49, 30.83], [-3.09, 3.64, 30.3], [-4.74, 1.16, 28.72], [-3.19, 3.34, 28.55], [-3.19, 3.61, 26.81], [-1.83, 2.76, 25.97], [-2.92, 0.34, 26.89], [-0.03, 0.75, 26.91], [-1.53, 0.94, 26.1], [-9.15, 3.71, 46.22], [-7.93, 1.1, 46.44], [-7.65, 1.21, 44.73], [-6.15, 0.42, 44.22], [-7.48, 2.9, 44.28], [-4.47, 3.03, 43.99], [-6.06, 3.73, 43.68], [-9.13, 3.69, 41.93], [-6.17, 3.72, 41.94], [-6.15, 3.68, 40.2], [-4.61, 4.38, 39.72], [-7.61, 4.49, 39.72], [-6.26, 2.01, 39.72], [-7.73, 1.19, 39.24], [-0.02, 3.69, 37.5], [-7.77, 1.2, 37.5], [-7.73, 1.22, 35.76], [-6.26, 0.4, 35.27], [-7.62, 2.89, 35.28], [-4.61, 3.0, 35.27], [-6.15, 3.7, 34.8], [-9.2, 3.69, 33.06], [-6.12, 3.69, 33.06], [-6.15, 3.68, 31.32], [-4.61, 4.38, 30.84], [-7.61, 4.49, 30.84], [-6.26, 2.01, 30.83], [-7.72, 1.24, 30.33], [-0.07, 3.7, 28.66], [-7.65, 1.76, 28.66], [-7.7, 1.35, 26.95], [-6.37, 0.24, 26.98], [-7.45, 2.84, 25.93], [-4.68, 3.12, 25.93], [-6.16, 4.2, 25.63]], "relaxed_positions_A": [[-3.1, 4.84, 7.51], [-3.1, 3.09, 7.32], [-4.65, 2.5, 8.08], [-4.65, 0.6, 8.15], [-4.65, 4.95, 9.99], [-4.65, 3.06, 9.96], [-6.2, 2.49, 10.84], [-6.2, 0.59, 10.84], [-3.1, 4.96, 12.64], [-3.1, 3.07, 12.64], [-4.65, 2.48, 13.53], [-4.65, 0.58, 13.53], [-4.65, 4.96, 15.32], [-4.65, 3.07, 15.32], [-6.2, 2.48, 16.22], [-6.2, 0.58, 16.22], [-3.1, 4.96, 18.01], [-3.1, 3.07, 18.01], [-4.65, 2.48, 18.9], [-4.65, 0.58, 18.9], [-4.63, 4.96, 20.68], [-4.65, 3.07, 20.69], [-6.19, 2.49, 21.59], [-6.2, 0.6, 21.5], [-3.15, 4.96, 23.45], [-3.14, 3.06, 23.37], [-4.64, 2.34, 24.29], [-4.75, 0.5, 24.26], [-0.0, 4.84, 7.51], [-0.0, 3.09, 7.32], [-1.55, 2.5, 8.08], [-1.55, 0.6, 8.15], [-1.55, 4.95, 9.99], [-1.55, 3.06, 9.96], [-3.1, 2.49, 10.84], [-3.1, 0.59, 10.84], [0.0, 4.96, 12.64], [0.0, 3.07, 12.64], [-1.55, 2.48, 13.53], [-1.55, 0.58, 13.53], [-1.55, 4.96, 15.32], [-1.55, 3.07, 15.32], [-3.1, 2.48, 16.22], [-3.1, 0.58, 16.22], [0.0, 4.96, 18.01], [0.0, 3.07, 18.01], [-1.55, 2.48, 18.9], [-1.55, 0.58, 18.9], [-1.55, 4.96, 20.72], [-1.55, 3.06, 20.71], [-3.11, 2.47, 21.59], [-3.1, 0.57, 21.61], [-9.26, 4.94, 23.47], [-9.28, 3.04, 23.42], [-1.58, 2.52, 24.17], [-1.54, 0.62, 24.27], [-6.21, 4.84, 7.51], [-6.2, 3.09, 7.32], [-7.75, 2.5, 8.08], [-7.76, 0.6, 8.15], [-7.76, 4.95, 9.99], [-7.76, 3.06, 9.96], [-0.0, 2.49, 10.84], [-0.0, 0.59, 10.84], [-6.2, 4.96, 12.64], [-6.2, 3.07, 12.64], [-7.75, 2.48, 13.53], [-7.75, 0.58, 13.53], [-7.75, 4.96, 15.32], [-7.75, 3.07, 15.32], [-9.3, 2.48, 16.22], [-9.3, 0.58, 16.22], [-6.2, 4.96, 18.01], [-6.2, 3.07, 18.01], [-7.75, 2.48, 18.9], [-7.75, 0.58, 18.9], [-7.78, 4.96, 20.68], [-7.76, 3.07, 20.71], [-9.3, 2.46, 21.6], [-9.3, 0.57, 21.63], [-6.2, 0.02, 23.24], [-6.18, 3.07, 23.42], [-7.73, 2.34, 24.24], [-7.66, 0.48, 24.27], [-4.5, 1.22, 46.23], [-3.28, 3.58, 46.46], [-3.0, 3.69, 44.75], [-1.5, 2.91, 44.23], [-2.83, 0.42, 44.29], [-9.13, 0.54, 44.01], [-1.41, 1.24, 43.69], [-4.48, 1.21, 41.95], [-1.52, 1.24, 41.96], [-1.5, 1.19, 40.22], [-9.27, 1.89, 39.74], [-2.97, 2.01, 39.74], [-1.61, 4.5, 39.73], [-3.08, 3.68, 39.25], [-4.68, 1.21, 37.51], [-3.12, 3.69, 37.51], [-3.08, 3.71, 35.77], [-1.61, 2.89, 35.29], [-2.97, 0.41, 35.3], [-9.27, 0.52, 35.29], [-1.5, 1.22, 34.81], [-4.55, 1.21, 33.07], [-1.47, 1.2, 33.07], [-1.5, 1.19, 31.33], [-9.27, 1.89, 30.85], [-2.97, 2.01, 30.85], [-1.61, 4.5, 30.85], [-3.09, 3.65, 30.32], [-4.74, 1.16, 28.76], [-3.2, 3.34, 28.56], [-3.2, 3.61, 26.83], [-1.84, 2.76, 25.98], [-2.92, 0.34, 26.89], [-0.03, 0.74, 26.91], [-1.53, 0.94, 26.12], [-9.16, 3.71, 46.23], [-7.93, 1.1, 46.46], [-7.66, 1.21, 44.75], [-6.15, 0.42, 44.23], [-7.48, 2.9, 44.29], [-4.48, 3.03, 44.01], [-6.06, 3.73, 43.69], [-9.14, 3.69, 41.95], [-6.17, 3.72, 41.96], [-6.15, 3.68, 40.22], [-4.62, 4.38, 39.74], [-7.62, 4.5, 39.74], [-6.26, 2.01, 39.73], [-7.73, 1.19, 39.25], [-0.03, 3.69, 37.51], [-7.77, 1.2, 37.51], [-7.73, 1.22, 35.77], [-6.27, 0.4, 35.29], [-7.62, 2.89, 35.3], [-4.62, 3.01, 35.29], [-6.15, 3.71, 34.81], [-9.2, 3.69, 33.07], [-6.12, 3.69, 33.07], [-6.15, 3.68, 31.33], [-4.62, 4.38, 30.85], [-7.62, 4.5, 30.85], [-6.26, 2.01, 30.85], [-7.73, 1.24, 30.35], [-0.08, 3.71, 28.69], [-7.66, 1.77, 28.67], [-7.7, 1.36, 26.97], [-6.37, 0.24, 27.0], [-7.44, 2.84, 25.94], [-4.68, 3.12, 25.94], [-6.15, 4.21, 25.65]], "largest_force_eV_per_A": 0.077}, "run_times": ["structure search with the learned potential PET-MAD and D3 (154 atoms): 200 s on 16 vCPUs (Intel Xeon).", "r²SCAN+rVV10 potentials and edges of a bulk crystal in our DFT code, 2 runs (4 to 14 atoms): 4 to 6 s each on 16 vCPUs (AMD EPYC).", "HSE06 band edges of a bulk crystal in our DFT code, 2 runs (4 to 14 atoms): 8 to 11 s each on 16 vCPUs (AMD EPYC, Intel Xeon).", "r²SCAN+rVV10 relaxation of a slab in our DFT code, 5 runs (70 to 154 atoms): 60 to 246 s each on 16 vCPUs (AMD EPYC).", "r²SCAN+rVV10 single point of a slab in our DFT code, 5 runs (70 to 154 atoms): 19 to 138 s each on 16 vCPUs (AMD EPYC)."]}